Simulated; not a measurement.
{"subject": "Diffusion of As along the Σ5 (210)[001] symmetric tilt boundary of Rh (fcc)", "series": ["Solutes and the host's own atoms diffusing along the Σ5 (210)[001] symmetric tilt boundary of Rh (fcc), in which the moving element changes", "Diffusion of As along grain boundaries of Rh (fcc), in which the boundary changes", "Diffusion of As along the Σ5 (210)[001] symmetric tilt boundary of metals, in which the host changes"], "method": "Plane-wave PAW r²SCAN, at a cutoff of 450 eV, with no spin–orbit coupling, zero-point energy, tunnelling or entropy. The periodic cell has 150 sites and one defect, 8.5 Å from its images. Its size is fixed, as are the atoms at its second boundary, 13.1 Å away. The perfect crystal's cell has 108 sites, and meshes that are about as dense. A learned potential proposed the defect's forms and the hops between them, some of several atoms at once, within about 4.5 Å of the boundary. An optimiser of ours then relaxed on r²SCAN's forces the forms that might be lowest, and the forms and saddles of the lowest routes, aiming at 0.03 eV/Å, on 5 k-points and with a Gaussian smearing of 0.25 eV. Those runs had no spin. It passed by those of the host's hops that the potential, corrected by the case's DFT results, put about 0.3 eV or more under their route's top. Hops in which atoms pass from site to site in a ring round the cell were left out. Each relaxed hop was traced from end to end, in steps that move no atom by more than about 1 Å, so a short one may have no points but its ends and its top. No frequencies were calculated. Each energy is a single point on 25 k-points, with a search for lower electronic states, extrapolated from a smearing of 0.15 eV. There the program solves a few k-points and interpolates to the rest, and the search's trials take a coarser mesh. The other methods are such single points on r²SCAN's deciding structures, on 25 k-points, scaled to their own volume of Rh: PBEsol (360 eV, lengths × 0.9943) and RPBE (360 eV, lengths × 1.0142). Lengths, charges and moments are r²SCAN's. A route is a chain of hops that carries As on without end, at least partly along the named direction, and its migration barrier is its highest point over that defect's lowest form. A guest and its vacancy or extra atom travel together, within about half the cell's width, so routes on which they part are left out. Each activation energy counts from the lowest state in its own cell, so where the boundary binds the mover it can have a higher one than the crystal and still carry more. An activation energy adds the cost of forming that defect from the lowest state of As in the same cell, with the host's atoms taken from or given to the perfect crystal.", "known_errors": "In random cases without a gap, a second search, twice as hard and on another potential, changed the easiest direction's value by 0.03 eV on average (2% of the mean value), and by over 0.1 eV in 4 of 32, and the other direction's by 0.02 eV on average (1% of the mean value), and by over 0.1 eV in 3 of 32. In tests, mostly of metals' grain boundaries, a new search in a cell of about twice the area changed the easiest direction's value by 0.15 eV on average (8% of the mean value), and by over 0.1 eV in 7 of 12, and the other direction's by 0.13 eV on average (6% of the mean value), and by over 0.1 eV in 3 of 11. One ordered boundary or interface at 0 K isn't a real one, which is more disordered and has many routes.", "lab_check": "This sort missed its lab check, of activation energies in metals. Differences between guests in one metal were off by 0.41 eV, or 148% of their measured size. Differences between metals' self-diffusion were off by 0.50 eV, or 54% of their measured size. Most guests' measurements are of the triple product, which includes segregation, and were compared with the route's top over the guest in the perfect crystal. The median of three of our higher-energy boundaries stood for a polycrystal. Each was taken in its easiest direction, though a real polycrystal needs the harder ones too.", "clean_boundary": {"method": "r²SCAN", "crystal": "fcc", "sigma": 5, "disorientation_deg": 36.87, "energy_J_m2": 1.457, "excess_volume_A": 0.38, "work_of_separation_J_m2": 4.15, "roomiest_hole_radius_A": 2.2, "roomiest_hole_radius_in_the_bulk_A": 1.9, "repeat_in_coincidence_cells": 1, "found_by": "A search of 1,798 trials on interatomic potentials, ranked by the learned PET-MAD, varied the grains' slide, the boundary's number of atoms and its repeat, at the crystal's composition. r²SCAN relaxed the lowest candidates, and this is the lowest of those that ended soundly, or the simplest that ties with it."}, "in_the_perfect_crystal": [{"defect": "As on a site", "searched": {"PET-MAD": {"starts": 5, "forms": 1}, "r²SCAN": {"forms": 1}}, "forms": [{"form": "A", "As": {"neighbours_A": {"Rh": [2.69, 2.69, 2.69, 2.69, 2.69, 2.69, 2.69, 2.69, 2.69, 2.69, 2.69, 2.69]}, "next_atom_beyond_those_A": 3.8, "Voronoi_volume_A3": 13.8, "from_the_nearest_Rh_site_A": 0.0, "Bader_charge_e": 0.12}, "over_the_lowest_form_eV": {"r²SCAN": 0.0}}], "lowest_form_over_the_lowest_state_of_As_here_eV": {"r²SCAN": 0.0, "PBEsol": 0.0, "RPBE": 0.0}}, {"defect": "As in place of Rh, with one Rh vacancy", "searched": {"PET-MAD": {"starts": 20, "forms": 4, "paths": 8}, "r²SCAN": {"forms": 1, "paths": 2}}, "forms": [{"form": "A", "As": {"neighbours_A": {"Rh": [2.58, 2.58, 2.58, 2.59, 2.7, 2.7, 2.77, 2.77, 2.77, 2.78, 2.84]}, "next_atom_beyond_those_A": 3.66, "Voronoi_volume_A3": 15.0, "from_the_nearest_Rh_site_A": 0.17, "Bader_charge_e": 0.11}, "emptiest_Rh_site_before_it_was_emptied": {"neighbours_A": {"Rh": [2.69, 2.69, 2.69, 2.69, 2.69, 2.69, 2.69, 2.69, 2.69, 2.69, 2.69, 2.69]}, "next_atom_beyond_those_A": 3.8, "Voronoi_volume_A3": 13.7}, "nearest_atom_to_that_site_now_A": 2.52, "As_to_that_A": 2.52, "over_the_lowest_form_eV": {"r²SCAN": 0.0}}], "lowest_form_over_the_lowest_state_of_As_here_eV": {"r²SCAN": 1.42, "PBEsol": 1.65, "RPBE": 1.34}, "main_hops": [{"hop": 1, "between_forms": ["A", "A"], "atoms_that_move_A": [["As", 2.35]], "As_at_the_top": {"neighbours_A": {"Rh": [2.36, 2.36, 2.36, 2.36]}, "next_atom_beyond_those_A": 2.97, "Voronoi_volume_A3": 16.8, "Bader_charge_e": 0.31}, "top_over_its_two_ends_eV": {"r²SCAN": [0.31, 0.31]}, "top_over_the_lowest_form_eV": {"r²SCAN": 0.31}}, {"hop": 2, "between_forms": ["A", "A"], "atoms_that_move_A": [["Rh", 2.62]], "Rh_at_the_top": {"neighbours_A": {"As": [2.32], "Rh": [2.47, 2.49, 2.67, 2.74, 2.74]}, "next_atom_beyond_those_A": 3.2, "Voronoi_volume_A3": 17.4, "Bader_charge_e": 0.01}, "top_over_its_two_ends_eV": {"r²SCAN": [1.32, 1.32]}, "top_over_the_lowest_form_eV": {"r²SCAN": 1.32}}], "lowest_route_in_any_direction": {"hops_in_a_repeat": 4, "repeat_A": 2.69, "highest_hop": 2, "migration_barrier_eV": {"r²SCAN": 1.32, "PBEsol": 1.47, "RPBE": 1.21}}}, {"defect": "As as an interstitial, or on a site beside an interstitial Rh atom", "not_calculated": "The learned potential put this defect's forms, and any routes that it found, over 1 eV above another's."}], "at_the_boundary": [{"defect": "As on a site", "searched": {"PET-MAD": {"starts": 27, "forms": 11}, "r²SCAN": {"forms": 2}}, "forms": [{"form": "A", "As": {"height_A": 1.34, "neighbours_A": {"Rh": [2.34, 2.48, 2.51, 2.51, 2.58, 2.58, 2.63, 2.86, 2.99, 2.99]}, "next_atom_beyond_those_A": 3.54, "Voronoi_volume_A3": 14.0, "from_the_nearest_Rh_site_A": 0.13, "Bader_charge_e": 0.16}, "over_the_lowest_form_eV": {"r²SCAN": 0.0}}], "lowest_form_over_the_lowest_state_of_As_here_eV": {"r²SCAN": 0.0, "PBEsol": 0.0, "RPBE": 0.0}}, {"defect": "As in place of Rh, with one Rh vacancy", "searched": {"PET-MAD": {"starts": 252, "forms": 244, "paths": 707}, "r²SCAN": {"forms": 29, "paths": 14, "further_tops_looked_at": 21}}, "forms": [{"form": "A", "As": {"height_A": 1.33, "neighbours_A": {"Rh": [2.33, 2.46, 2.49, 2.51, 2.57, 2.57, 2.67, 2.8, 2.99, 3.01]}, "next_atom_beyond_those_A": 3.54, "Voronoi_volume_A3": 13.9, "from_the_nearest_Rh_site_A": 0.15, "Bader_charge_e": 0.18}, "emptiest_Rh_site_before_it_was_emptied": {"height_A": 1.15, "neighbours_A": {"Rh": [2.37, 2.58, 2.58, 2.6, 2.6, 2.65, 2.65, 2.78, 2.78, 2.85]}, "next_atom_beyond_those_A": 3.63, "Voronoi_volume_A3": 14.3}, "nearest_atom_to_that_site_now_A": 2.07, "As_to_that_A": 4.54, "over_the_lowest_form_eV": {"r²SCAN": 0.0}}, {"form": "B", "As": {"height_A": 1.35, "neighbours_A": {"Rh": [2.33, 2.45, 2.48, 2.52, 2.57, 2.61, 2.62, 2.9, 2.93, 2.97]}, "next_atom_beyond_those_A": 3.51, "Voronoi_volume_A3": 13.8, "from_the_nearest_Rh_site_A": 0.14, "Bader_charge_e": 0.16}, "emptiest_Rh_site_before_it_was_emptied": {"height_A": 1.22, "neighbours_A": {"Rh": [2.37, 2.59, 2.59, 2.6, 2.61, 2.64, 2.64, 2.79, 2.83, 2.83]}, "next_atom_beyond_those_A": 3.64, "Voronoi_volume_A3": 14.4}, "nearest_atom_to_that_site_now_A": 2.09, "As_to_that_A": 3.77, "over_the_lowest_form_eV": {"r²SCAN": 0.02}}, {"form": "C", "As": {"height_A": 0.32, "neighbours_A": {"Rh": [2.25, 2.35, 2.39, 2.39, 2.45, 2.65, 2.9, 2.9]}, "next_atom_beyond_those_A": 3.22, "Voronoi_volume_A3": 14.4, "from_the_nearest_Rh_site_A": 2.02, "Bader_charge_e": 0.25}, "emptiest_Rh_site_before_it_was_emptied": {"height_A": 1.22, "neighbours_A": {"Rh": [2.37, 2.59, 2.59, 2.6, 2.61, 2.64, 2.64, 2.79, 2.83, 2.83]}, "next_atom_beyond_those_A": 3.64, "Voronoi_volume_A3": 14.4}, "nearest_atom_to_that_site_now_A": 2.13, "As_to_that_A": 2.14, "over_the_lowest_form_eV": {"r²SCAN": 0.38}}, {"form": "D", "As": {"height_A": 1.33, "neighbours_A": {"Rh": [2.34, 2.49, 2.5, 2.52, 2.56, 2.59, 2.65, 2.95, 2.95]}, "next_atom_beyond_those_A": 3.51, "Voronoi_volume_A3": 15.1, "from_the_nearest_Rh_site_A": 0.13, "Bader_charge_e": 0.15}, "emptiest_Rh_site_before_it_was_emptied": {"height_A": 0.03, "neighbours_A": {"Rh": [2.76, 2.76, 2.77, 2.77, 2.78, 2.78, 2.79, 2.83, 2.83, 2.85, 2.86, 2.88]}, "next_atom_beyond_those_A": 3.8, "Voronoi_volume_A3": 16.2}, "nearest_atom_to_that_site_now_A": 2.75, "As_to_that_A": 2.82, "over_the_lowest_form_eV": {"r²SCAN": 0.47}}, {"form": "E", "As": {"height_A": 0.09, "neighbours_A": {"Rh": [2.44, 2.5, 2.51, 2.7, 2.7, 2.86, 3.01, 3.01, 3.11, 3.15, 3.15]}, "next_atom_beyond_those_A": 3.64, "Voronoi_volume_A3": 16.3, "from_the_nearest_Rh_site_A": 0.39, "Bader_charge_e": 0.07}, "emptiest_Rh_site_before_it_was_emptied": {"height_A": 1.15, "neighbours_A": {"Rh": [2.37, 2.58, 2.58, 2.6, 2.6, 2.65, 2.65, 2.78, 2.78, 2.85]}, "next_atom_beyond_those_A": 3.63, "Voronoi_volume_A3": 14.3}, "nearest_atom_to_that_site_now_A": 2.09, "As_to_that_A": 2.47, "over_the_lowest_form_eV": {"r²SCAN": 0.77}}, {"form": "F", "As": {"height_A": 0.15, "neighbours_A": {"Rh": [2.5, 2.6, 2.63, 2.71, 2.74, 2.81, 2.83, 2.97, 2.97, 3.0, 3.06]}, "next_atom_beyond_those_A": 3.62, "Voronoi_volume_A3": 16.4, "from_the_nearest_Rh_site_A": 0.27, "Bader_charge_e": 0.04}, "emptiest_Rh_site_before_it_was_emptied": {"height_A": 1.22, "neighbours_A": {"Rh": [2.37, 2.59, 2.59, 2.6, 2.61, 2.64, 2.64, 2.79, 2.83, 2.83]}, "next_atom_beyond_those_A": 3.64, "Voronoi_volume_A3": 14.4}, "nearest_atom_to_that_site_now_A": 2.07, "As_to_that_A": 2.67, "over_the_lowest_form_eV": {"r²SCAN": 0.86}}, {"form": "G", "As": {"height_A": 0.04, "neighbours_A": {"Rh": [2.57, 2.61, 2.62, 2.64, 2.67, 2.79, 2.87, 2.93, 3.02, 3.04, 3.16]}, "next_atom_beyond_those_A": 3.77, "Voronoi_volume_A3": 17.0, "from_the_nearest_Rh_site_A": 0.26, "Bader_charge_e": 0.05}, "emptiest_Rh_site_before_it_was_emptied": {"height_A": 1.79, "neighbours_A": {"Rh": [2.6, 2.65, 2.65, 2.71, 2.71, 2.71, 2.73, 2.74, 2.74, 2.77, 2.77]}, "next_atom_beyond_those_A": 3.66, "Voronoi_volume_A3": 15.0}, "nearest_atom_to_that_site_now_A": 2.21, "As_to_that_A": 2.7, "over_the_lowest_form_eV": {"r²SCAN": 1.32}}], "lowest_form_over_the_lowest_state_of_As_here_eV": {"r²SCAN": 1.16, "PBEsol": 1.25, "RPBE": 1.04}, "main_hops": [{"hop": 1, "between_forms": ["one that isn't listed", "one that isn't listed"], "atoms_that_move_A": [["Rh", 2.49], ["As", 1.35]], "As_at_the_top": {"height_A": 1.27, "neighbours_A": {"Rh": [2.46, 2.46, 2.46, 2.46, 2.48]}, "next_atom_beyond_those_A": 2.97, "Voronoi_volume_A3": 16.0, "Bader_charge_e": 0.2}, "top_over_the_lowest_form_eV": {"r²SCAN": 0.87}}, {"hop": 2, "between_forms": ["B", "C"], "atoms_that_move_A": [["As", 2.17]], "As_at_the_top": {"height_A": 0.79, "neighbours_A": {"Rh": [2.26, 2.26, 2.36, 2.37]}, "next_atom_beyond_those_A": 2.73, "Voronoi_volume_A3": 15.2, "Bader_charge_e": 0.25}, "top_over_its_two_ends_eV": {"r²SCAN": [0.86, 0.5]}, "top_over_the_lowest_form_eV": {"r²SCAN": 0.88}}, {"hop": 3, "between_forms": ["D", "F"], "atoms_that_move_A": [["As", 2.66]], "As_at_the_top": {"height_A": 0.88, "neighbours_A": {"Rh": [2.26, 2.31, 2.47, 2.49]}, "next_atom_beyond_those_A": 2.89, "Voronoi_volume_A3": 18.0, "Bader_charge_e": 0.24}, "top_over_its_two_ends_eV": {"r²SCAN": [0.64, 0.25]}, "top_over_the_lowest_form_eV": {"r²SCAN": 1.1}}, {"hop": 4, "between_forms": ["E", "G"], "atoms_that_move_A": [["Rh", 2.62]], "Rh_at_the_top": {"height_A": 1.12, "neighbours_A": {"Rh": [2.42, 2.54, 2.59, 2.67, 2.86, 3.03], "As": [2.46]}, "next_atom_beyond_those_A": 3.2, "Voronoi_volume_A3": 17.6, "Bader_charge_e": 0.0}, "top_over_its_two_ends_eV": {"r²SCAN": [0.88, 0.33]}, "top_over_the_lowest_form_eV": {"r²SCAN": 1.65}}], "lowest_route_along_[001]": {"hops_in_a_repeat": 8, "repeat_A": {"[001]": 3.8, "[1-20]": 0.0}, "highest_hop": 2, "migration_barrier_eV": {"r²SCAN": 0.88, "PBEsol": 0.99, "RPBE": 0.81}}, "lowest_route_along_[1-20]": {"hops_in_a_repeat": 12, "repeat_A": {"[001]": 1.9, "[1-20]": 4.25}, "highest_hop": 4, "migration_barrier_eV": {"r²SCAN": 1.65, "PBEsol": 1.76, "RPBE": 1.51}}}, {"defect": "As as an interstitial, or on a site beside an interstitial Rh atom", "searched": {"PET-MAD": {"starts": 157, "forms": 31, "paths": 453}, "r²SCAN": {"forms": 8, "paths": 8, "further_tops_looked_at": 6}}, "forms": [{"form": "A", "As": {"height_A": 0.05, "neighbours_A": {"Rh": [2.29, 2.3, 2.45, 2.45, 2.45, 2.46, 2.47, 2.76, 2.76]}, "next_atom_beyond_those_A": 3.15, "Voronoi_volume_A3": 12.0, "from_the_nearest_Rh_site_A": 2.1, "Bader_charge_e": 0.22}, "over_the_lowest_form_eV": {"r²SCAN": 0.0}}, {"form": "B", "As": {"height_A": 0.03, "neighbours_A": {"Rh": [2.33, 2.33, 2.38, 2.38, 2.39, 2.39]}, "next_atom_beyond_those_A": 3.36, "Voronoi_volume_A3": 14.1, "from_the_nearest_Rh_site_A": 1.86, "Bader_charge_e": 0.31}, "host_atoms_well_off_their_sites": 2, "over_the_lowest_form_eV": {"r²SCAN": 0.54}}, {"form": "C", "As": {"height_A": 0.03, "neighbours_A": {"Rh": [2.28, 2.36, 2.36, 2.4, 2.41]}, "next_atom_beyond_those_A": 3.09, "Voronoi_volume_A3": 14.8, "from_the_nearest_Rh_site_A": 0.95, "Bader_charge_e": 0.3}, "Rh_atom_farthest_off_a_site": {"height_A": 0.06, "neighbours_A": {"As": [2.28], "Rh": [2.45, 2.45, 2.5, 2.5, 2.66, 2.66, 2.76, 2.8]}, "next_atom_beyond_those_A": 3.37, "Voronoi_volume_A3": 13.5, "from_the_nearest_Rh_site_A": 1.48}, "As_to_that_A": 2.28, "host_atoms_well_off_their_sites": 1, "over_the_lowest_form_eV": {"r²SCAN": 0.94}}, {"form": "D", "As": {"height_A": 0.05, "neighbours_A": {"Rh": [2.27, 2.27, 2.4, 2.49, 2.5, 2.51, 2.51, 2.7, 2.7]}, "next_atom_beyond_those_A": 3.2, "Voronoi_volume_A3": 12.1, "from_the_nearest_Rh_site_A": 2.06, "Bader_charge_e": 0.24}, "host_atoms_well_off_their_sites": 2, "over_the_lowest_form_eV": {"r²SCAN": 1.14}}], "lowest_form_over_the_lowest_state_of_As_here_eV": {"r²SCAN": 0.57, "PBEsol": 0.59, "RPBE": 0.48}, "main_hops": [{"hop": 1, "between_forms": ["C", "A"], "atoms_that_move_A": [["As", 1.72], ["Rh", 1.43]], "As_at_the_top": {"height_A": 0.04, "neighbours_A": {"Rh": [2.27, 2.28, 2.28, 2.39, 2.4]}, "next_atom_beyond_those_A": 2.99, "Voronoi_volume_A3": 14.2, "Bader_charge_e": 0.36}, "top_over_its_two_ends_eV": {"r²SCAN": [0.04, 0.98]}, "top_over_the_lowest_form_eV": {"r²SCAN": 0.98}}, {"hop": 2, "between_forms": ["A", "C"], "atoms_that_move_A": [["As", 2.8], ["Rh", 1.43]], "As_at_the_top": {"height_A": 0.02, "neighbours_A": {"Rh": [2.3, 2.4, 2.41, 2.6, 2.62, 2.69, 2.7]}, "next_atom_beyond_those_A": 3.03, "Voronoi_volume_A3": 14.6, "Bader_charge_e": 0.19}, "top_over_its_two_ends_eV": {"r²SCAN": [0.99, 0.05]}, "top_over_the_lowest_form_eV": {"r²SCAN": 0.99}}, {"hop": 3, "between_forms": ["B", "D"], "atoms_that_move_A": [["As", 2.02]], "As_at_the_top": {"height_A": 0.04, "neighbours_A": {"Rh": [2.21, 2.21, 2.4, 2.41]}, "next_atom_beyond_those_A": 2.82, "Voronoi_volume_A3": 13.8, "Bader_charge_e": 0.3}, "top_over_its_two_ends_eV": {"r²SCAN": [1.01, 0.41]}, "top_over_the_lowest_form_eV": {"r²SCAN": 1.55}}, {"hop": 4, "between_forms": ["B", "one that isn't listed"], "atoms_that_move_A": [["As", 1.89], ["Rh", 1.74]], "As_at_the_top": {"height_A": 1.02, "neighbours_A": {"Rh": [2.25, 2.31, 2.31, 2.53, 2.53, 2.56, 2.56]}, "next_atom_beyond_those_A": 3.12, "Voronoi_volume_A3": 13.4, "Bader_charge_e": 0.25}, "top_over_the_lowest_form_eV": {"r²SCAN": 1.57}}, {"hop": 5, "between_forms": ["D", "A"], "atoms_that_move_A": [["Rh", 1.72], ["Rh", 1.68]], "Rh_at_the_top": {"height_A": 0.84, "neighbours_A": {"Rh": [2.35, 2.5, 2.5, 2.57, 2.71, 2.71, 2.85]}, "next_atom_beyond_those_A": 3.14, "Voronoi_volume_A3": 16.3, "Bader_charge_e": 0.04}, "top_over_its_two_ends_eV": {"r²SCAN": [0.47, 1.61]}, "top_over_the_lowest_form_eV": {"r²SCAN": 1.61}}], "lowest_route_along_[001]": {"hops_in_a_repeat": 2, "repeat_A": {"[001]": 3.8, "[1-20]": 0.0}, "highest_hop": 2, "migration_barrier_eV": {"r²SCAN": 0.99, "PBEsol": 1.1, "RPBE": 0.94}}, "lowest_route_along_[1-20]": {"hops_in_a_repeat": 4, "repeat_A": {"[001]": 1.9, "[1-20]": 4.25}, "highest_hop": 5, "migration_barrier_eV": {"r²SCAN": 1.61, "PBEsol": 1.79, "RPBE": 1.48}}}], "result": {"in the perfect crystal": {"carried_in_r²SCAN_by": "As in place of Rh, with one Rh vacancy", "activation_energy_eV": {"r²SCAN": 2.74, "PBEsol": 3.12, "RPBE": 2.55}}, "along [001]": {"carried_in_r²SCAN_by": "As as an interstitial, or on a site beside an interstitial Rh atom", "activation_energy_eV": {"r²SCAN": 1.56, "PBEsol": 1.69, "RPBE": 1.42}}, "along [1-20]": {"carried_in_r²SCAN_by": "As as an interstitial, or on a site beside an interstitial Rh atom", "activation_energy_eV": {"r²SCAN": 2.17, "PBEsol": 2.38, "RPBE": 1.96}}, "segregation_energy_eV_negative_if_bound": {"r²SCAN": -1.28, "PBEsol": -1.29, "RPBE": -1.17}, "easiest_top_over_the_lowest_state_in_the_perfect_crystal_eV": {"r²SCAN": 0.29, "PBEsol": 0.41, "RPBE": 0.25}, "easiest_direction_less_the_perfect_crystal_eV": {"r²SCAN": -1.18, "PBEsol": -1.43, "RPBE": -1.12}, "agreement": "The methods agree on the sign. In r²SCAN, PBEsol and RPBE the activation energy is lower along the boundary. They span 0.31 eV, or 22% of the largest.", "with_the_segregation_energy_counted": {"about": "That difference plus the segregation energy is the change in the activation energy of the flux of As, while it's dilute and in equilibrium with the perfect crystal. A strongly bound one soon fills its sites, and then gains less.", "easiest_direction_less_the_perfect_crystal_eV": {"r²SCAN": -2.45, "PBEsol": -2.72, "RPBE": -2.29}, "agreement": "The methods agree on the sign. In r²SCAN, PBEsol and RPBE that flux has a lower activation energy along the boundary. They span 0.43 eV, or 16% of the largest."}, "log10_rates": {"about": "The common logarithm of (kT/h) exp(−E/kT), per second, with that activation energy as E. The prefactor is assumed, and entropies and correlation are left out, so it may be off by a few powers of ten.", "at_100_C": {"easiest direction": {"r²SCAN": -8.2, "PBEsol": -9.9, "RPBE": -6.3, "spread": 3.6}, "perfect crystal": {"r²SCAN": -24.1, "PBEsol": -29.2, "RPBE": -21.5, "spread": 7.7}}, "at_400_C": {"easiest direction": {"r²SCAN": 1.5, "PBEsol": 0.5, "RPBE": 2.5, "spread": 2.0}, "perfect crystal": {"r²SCAN": -7.4, "PBEsol": -10.2, "RPBE": -5.9, "spread": 4.3}}}}, "structures": {"of": "As as an interstitial, or on a site beside an interstitial Rh atom, at the boundary, relaxed in r²SCAN", "cell_A": [[9.5016, -4.2492, 0.0], [0.0, 8.4984, 0.0], [0.0, 0.0, 26.248]], "boundary_at_z_A": 13.12, "symbols": "Rh Rh Rh Rh Rh Rh Rh Rh Rh Rh Rh Rh Rh Rh Rh Rh Rh Rh Rh Rh Rh Rh Rh Rh Rh Rh Rh Rh Rh Rh Rh Rh Rh Rh Rh Rh Rh Rh Rh Rh Rh Rh Rh Rh Rh Rh Rh Rh Rh Rh Rh Rh Rh Rh Rh Rh Rh Rh Rh Rh Rh Rh Rh Rh Rh Rh Rh Rh Rh Rh Rh Rh Rh Rh Rh Rh Rh Rh Rh Rh Rh Rh Rh Rh Rh Rh Rh Rh Rh Rh Rh Rh Rh Rh Rh Rh Rh Rh Rh Rh Rh Rh Rh Rh Rh Rh Rh Rh Rh Rh Rh Rh Rh Rh Rh Rh Rh Rh Rh Rh Rh Rh Rh Rh Rh Rh Rh Rh Rh Rh Rh Rh Rh Rh Rh Rh Rh Rh Rh Rh Rh Rh Rh Rh Rh Rh Rh Rh Rh Rh As", "lowest_form_A": [[0.95, 2.61, 1.15], [2.85, 0.88, 1.79], [2.85, 0.83, 24.38], [0.95, 2.54, 25.02], [0.95, 0.02, 26.21], [4.75, 2.61, 1.15], [6.65, 0.88, 1.79], [6.65, 0.83, 24.38], [4.75, 2.54, 25.02], [4.75, 0.02, 26.21], [2.85, 6.86, 1.15], [4.75, 5.13, 1.79], [4.75, 5.08, 24.38], [2.85, 6.79, 25.02], [2.85, 4.27, 26.21], [8.55, 2.61, 1.15], [10.45, 0.88, 1.79], [10.45, 0.83, 24.38], [8.55, 2.54, 25.02], [8.55, 0.02, 26.21], [6.65, 6.86, 1.15], [8.55, 5.13, 1.79], [8.55, 5.08, 24.38], [6.65, 6.79, 25.02], [6.65, 4.27, 26.21], [-0.95, 3.43, 2.68], [0.95, 1.71, 3.57], [2.85, 0.02, 4.36], [-0.95, 2.57, 5.22], [0.95, 0.87, 6.1], [0.95, 3.43, 6.88], [2.85, 1.73, 7.77], [0.95, 0.03, 8.64], [0.94, 2.59, 9.41], [2.85, 0.85, 10.3], [-0.97, 3.42, 11.21], [0.84, 1.67, 11.86], [0.88, 4.28, 13.08], [0.86, 1.61, 14.32], [-0.97, 3.37, 14.96], [2.85, 0.8, 15.86], [0.94, 2.54, 16.76], [-0.94, 4.22, 17.55], [2.85, 1.68, 18.4], [0.95, 3.38, 19.29], [0.95, 0.81, 20.06], [-0.95, 2.51, 20.94], [0.95, 4.21, 21.81], [0.95, 1.65, 22.6], [-0.95, 3.38, 23.49], [2.85, 3.43, 2.68], [4.75, 1.71, 3.57], [6.65, 0.02, 4.36], [2.85, 2.57, 5.22], [4.75, 0.87, 6.1], [4.75, 3.43, 6.88], [6.66, 1.73, 7.76], [4.75, 0.03, 8.64], [4.76, 2.59, 9.41], [6.68, 0.85, 10.28], [2.85, 3.47, 11.06], [4.86, 1.67, 11.86], [4.83, 4.28, 13.08], [4.84, 1.61, 14.32], [2.85, 3.42, 15.11], [6.68, 0.8, 15.88], [4.76, 2.54, 16.76], [2.85, 4.24, 17.6], [6.65, 1.68, 18.41], [4.75, 3.38, 19.29], [4.75, 0.81, 20.06], [2.85, 2.51, 20.94], [4.75, 4.21, 21.81], [4.75, 1.65, 22.6], [2.85, 3.38, 23.49], [0.95, 7.68, 2.68], [2.85, 5.96, 3.56], [4.75, 4.27, 4.36], [0.95, 6.82, 5.22], [2.85, 5.13, 6.07], [2.85, 7.68, 6.89], [4.75, 5.99, 7.76], [2.85, 4.29, 8.57], [2.85, 6.84, 9.44], [4.76, 5.13, 10.3], [0.93, 7.64, 11.22], [2.85, 5.96, 11.89], [2.85, 8.41, 13.1], [2.85, 5.9, 14.28], [0.94, 7.6, 14.95], [4.76, 5.08, 15.86], [2.85, 6.78, 16.73], [0.95, 8.47, 17.53], [4.75, 5.93, 18.41], [2.85, 7.62, 19.28], [2.85, 5.07, 20.1], [0.95, 6.76, 20.94], [2.85, 8.46, 21.8], [2.85, 5.9, 22.6], [0.95, 7.63, 23.49], [6.65, 3.43, 2.68], [8.55, 1.71, 3.56], [10.45, 0.02, 4.36], [6.65, 2.57, 5.22], [8.56, 0.87, 6.1], [8.55, 3.43, 6.89], [10.46, 1.74, 7.76], [8.56, 0.03, 8.62], [8.56, 2.59, 9.43], [10.44, 0.88, 10.3], [6.67, 3.42, 11.21], [8.54, 1.69, 11.89], [8.55, 4.22, 13.09], [8.54, 1.63, 14.28], [6.67, 3.37, 14.96], [10.44, 0.83, 15.86], [8.55, 2.53, 16.73], [6.64, 4.22, 17.55], [10.45, 1.68, 18.41], [8.55, 3.38, 19.27], [8.56, 0.81, 20.07], [6.65, 2.51, 20.94], [8.55, 4.21, 21.8], [8.55, 1.65, 22.6], [6.65, 3.38, 23.49], [4.75, 7.68, 2.68], [6.65, 5.96, 3.56], [8.55, 4.27, 4.36], [4.75, 6.82, 5.22], [6.65, 5.12, 6.1], [6.65, 7.68, 6.89], [8.55, 5.98, 7.76], [6.64, 4.28, 8.62], [6.65, 6.84, 9.43], [8.52, 5.1, 10.28], [4.77, 7.64, 11.21], [6.66, 5.94, 11.89], [6.66, 8.47, 13.09], [6.66, 5.88, 14.28], [4.77, 7.59, 14.95], [8.52, 5.05, 15.88], [6.65, 6.78, 16.73], [4.75, 8.47, 17.53], [8.55, 5.92, 18.41], [6.65, 7.62, 19.27], [6.65, 5.06, 20.07], [4.75, 6.76, 20.94], [6.65, 8.46, 21.8], [6.65, 5.9, 22.6], [4.75, 7.63, 23.49], [2.85, 2.36, 13.07]], "top_of_the_easiest_route_A": [[0.95, 2.61, 1.15], [2.85, 0.88, 1.79], [2.85, 0.83, 24.38], [0.95, 2.54, 25.02], [0.95, 0.02, 26.21], [4.75, 2.61, 1.15], [6.65, 0.88, 1.79], [6.65, 0.83, 24.38], [4.75, 2.54, 25.02], [4.75, 0.02, 26.21], [2.85, 6.86, 1.15], [4.75, 5.13, 1.79], [4.75, 5.08, 24.38], [2.85, 6.79, 25.02], [2.85, 4.27, 26.21], [8.55, 2.61, 1.15], [10.45, 0.88, 1.79], [10.45, 0.83, 24.38], [8.55, 2.54, 25.02], [8.55, 0.02, 26.21], [6.65, 6.86, 1.15], [8.55, 5.13, 1.79], [8.55, 5.08, 24.38], [6.65, 6.79, 25.02], [6.65, 4.27, 26.21], [-0.95, 3.43, 2.68], [0.95, 1.71, 3.56], [2.85, 0.02, 4.36], [-0.95, 2.57, 5.23], [0.95, 0.88, 6.09], [0.95, 3.43, 6.9], [2.84, 1.73, 7.77], [0.95, 0.04, 8.62], [0.95, 2.6, 9.45], [2.86, 0.86, 10.31], [-0.96, 3.42, 11.25], [0.95, 1.6, 11.85], [0.95, 5.92, 13.06], [0.95, 1.52, 14.32], [-0.95, 3.37, 14.91], [2.86, 0.81, 15.86], [0.95, 2.55, 16.71], [-0.94, 4.23, 17.52], [2.84, 1.68, 18.4], [0.95, 3.37, 19.27], [0.95, 0.82, 20.08], [-0.95, 2.51, 20.94], [0.95, 4.21, 21.8], [0.95, 1.65, 22.6], [-0.95, 3.38, 23.48], [2.85, 3.43, 2.68], [4.75, 1.71, 3.56], [6.65, 0.02, 4.36], [2.85, 2.57, 5.23], [4.75, 0.87, 6.1], [4.74, 3.44, 6.89], [6.65, 1.73, 7.76], [4.74, 0.03, 8.6], [4.74, 2.59, 9.43], [6.62, 0.85, 10.26], [2.86, 3.42, 11.25], [4.76, 1.7, 11.89], [4.79, 4.24, 13.09], [4.76, 1.64, 14.28], [2.85, 3.37, 14.91], [6.62, 0.8, 15.9], [4.74, 2.53, 16.74], [2.84, 4.23, 17.52], [6.65, 1.68, 18.41], [4.74, 3.38, 19.27], [4.75, 0.81, 20.07], [2.85, 2.51, 20.94], [4.75, 4.21, 21.8], [4.75, 1.65, 22.6], [2.85, 3.38, 23.48], [0.95, 7.68, 2.68], [2.85, 5.96, 3.57], [4.75, 4.27, 4.36], [0.95, 6.82, 5.23], [2.85, 5.12, 6.11], [2.85, 7.68, 6.88], [4.76, 5.98, 7.76], [2.83, 4.28, 8.65], [2.86, 6.85, 9.41], [4.78, 5.1, 10.26], [0.95, 7.65, 11.15], [3.1, 6.0, 11.86], [2.89, 8.49, 13.08], [3.07, 5.95, 14.32], [0.95, 7.59, 15.02], [4.78, 5.04, 15.9], [2.86, 6.8, 16.76], [0.95, 8.48, 17.55], [4.75, 5.92, 18.41], [2.85, 7.63, 19.29], [2.85, 5.06, 20.06], [0.95, 6.76, 20.94], [2.85, 8.46, 21.81], [2.85, 5.9, 22.6], [0.95, 7.62, 23.48], [6.65, 3.43, 2.68], [8.55, 1.71, 3.57], [10.45, 0.02, 4.36], [6.65, 2.57, 5.23], [8.55, 0.87, 6.11], [8.56, 3.44, 6.88], [10.45, 1.73, 7.78], [8.57, 0.04, 8.65], [8.54, 2.6, 9.41], [10.45, 0.88, 10.38], [6.6, 3.46, 11.19], [8.3, 1.75, 11.86], [8.51, 4.24, 13.08], [8.33, 1.7, 14.32], [6.6, 3.4, 14.98], [10.45, 0.83, 15.79], [8.54, 2.54, 16.76], [6.66, 4.22, 17.56], [10.45, 1.68, 18.39], [8.55, 3.38, 19.29], [8.55, 0.81, 20.06], [6.65, 2.51, 20.94], [8.55, 4.21, 21.81], [8.55, 1.65, 22.59], [6.65, 3.38, 23.49], [4.75, 7.68, 2.68], [6.65, 5.96, 3.56], [8.55, 4.27, 4.36], [4.75, 6.82, 5.23], [6.66, 5.12, 6.1], [6.66, 7.68, 6.89], [8.56, 5.98, 7.77], [6.66, 4.28, 8.6], [6.67, 6.84, 9.43], [8.54, 5.11, 10.31], [4.8, 7.7, 11.19], [6.64, 5.95, 11.89], [6.62, 8.48, 13.09], [6.64, 5.89, 14.28], [4.8, 7.65, 14.98], [8.54, 5.05, 15.86], [6.66, 6.78, 16.74], [4.74, 8.47, 17.56], [8.56, 5.93, 18.4], [6.66, 7.62, 19.27], [6.66, 5.06, 20.07], [4.75, 6.76, 20.94], [6.65, 8.46, 21.8], [6.65, 5.9, 22.6], [4.75, 7.63, 23.49], [0.94, 3.62, 13.14]]}, "run_times": ["search for forms and paths on the learned potential PET-MAD, 23 runs (107 to 151 atoms): 2 to 1,345 s each on 8 vCPUs (AMD EPYC, Intel Xeon).", "search for forms and paths on the learned potential PET-MAD, 2 runs (149 to 151 atoms): 3,865 to 7,120 s each on 16 vCPUs (AMD EPYC).", "force constants on the learned potential PET-MAD, from which DFT's optimiser starts, 19 runs (149 to 151 atoms): 43 to 374 s each on 8 vCPUs (AMD EPYC, Intel Xeon).", "r²SCAN relaxations of forms, paths and saddles in the DFT code, 22 runs (149 to 151 atoms): 15 to 198 s each on one H100.", "r²SCAN single point, with a search for lower electronic states, in the DFT code, 25 runs (107 to 151 atoms): 35 to 87 s each on one H100.", "PBEsol stresses of the perfect crystal, for its lattice, in the DFT code (1 atoms): 6 s on 16 vCPUs (AMD EPYC).", "PBEsol single point, with a search for lower electronic states, in the DFT code, 11 runs (149 to 151 atoms): 27 to 31 s each on one H100.", "RPBE stresses of the perfect crystal, for its lattice, in the DFT code (1 atoms): 5 s on 16 vCPUs (AMD EPYC).", "RPBE single point, with a search for lower electronic states, in the DFT code, 11 runs (149 to 151 atoms): 28 to 42 s each on one H100.", "r²SCAN single point, with a search for lower electronic states, in the DFT code, 2 runs (108 to 150 atoms): 39 to 61 s each on one H200.", "PBEsol single point, with a search for lower electronic states, in the DFT code (150 atoms): 33 s on one H200.", "RPBE single point, with a search for lower electronic states, in the DFT code (150 atoms): 27 s on one H200.", "r²SCAN relaxations of forms, paths and saddles in the DFT code, 4 runs (107 to 108 atoms): 367 to 734 s each on 8 vCPUs (AMD EPYC 9755).", "PBEsol single point, with a search for lower electronic states, in the DFT code, 4 runs (107 to 108 atoms): 139 to 468 s each on 8 vCPUs (AMD EPYC, AMD EPYC 9755).", "RPBE single point, with a search for lower electronic states, in the DFT code, 4 runs (107 to 108 atoms): 259 to 501 s each on 8 vCPUs (AMD EPYC, AMD EPYC 9755)."]}